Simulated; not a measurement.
{"material": "P4₂/mnm SnO₂(110) on Fm-3m MgO(100)", "family": "junctions of semiconductors and insulators", "design": {"substrate": "MgO", "film": "SnO2", "fit": 1}, "method": "One abrupt interface between two stoichiometric slabs in vacuum, at 0 K, with the film strained to the substrate. Each crystal was relaxed beforehand in r²SCAN+rVV10 in VASP. The learned potential PET-MAD ranked its faces and endings, and with D3 chose the arrangement, and but for a ferromagnet set the film's thinning and inner displacements and each slab's far face, which DFT holds as they are. r²SCAN+rVV10 in our DFT code (PAW, 480 eV, dipole correction) relaxed up to 6 Å on each side of the interface, and the same atoms of each slab alone, for up to three pairs of endings. The values are those of the pair with the highest work of separation less what its two cuts cost in the potential. Band edges are those of the unstrained bulk crystals in HSE06, plus any spin–orbit shift from r²SCAN in VASP, lined up by the atoms' potentials in each slab's middle, and followed to the interface along any field there.", "check_against_measurements": {"summary": "The valence offsets were compared with published measurements on 103 pairs, whatever face was measured, and the conduction offsets on 40, many of them derived from measured gaps. They were 0.91 and 0.93 eV off (root mean square). Half of the valence offsets were within 0.38 eV, but 19 missed by over 1 eV, and the worst by 3.9 eV. Sorted afterwards, those with a face that is said to be made neutral by a partly filled plane, or with a warning of a field, did no better than predicting no change, and those with a gap of over 6 eV were about 1.2 eV off. The work and the dipole are unchecked. About a fifth of the library was added after this comparison: most of its magnets, ordered alloys and semimetals, every crystal of over 24 atoms, and those with Pr, Nd or a noble gas.", "properties": {"valence offset": {"bar": "missed, with a mean error in a change of 0.92 eV, against a bar of 0.35 and 1.76 for predicting no change", "least_change_taken_as_resolved": "0.95 eV"}, "conduction offset": {"bar": "missed, with a mean error in a change of 0.70 eV, against a bar of 0.35 and 1.42 for predicting no change", "least_change_taken_as_resolved": "0.95 eV"}}}, "known_limit": "Our DFT code often warns that a k-mesh, which is shifted off Γ, lacks the crystal's symmetry. For 107 bulk crystals with that warning, the HSE06 gaps were within 0.1 eV of VASP's. Its effect on the slabs is untested.", "warnings": ["Nothing tests whether the two crystals would react, or whether this interface could be grown. Other faces, endings or oxygen contents can give very different values."], "substrate": {"formula": "MgO", "space_group": "Fm-3m", "lattice_lengths_A": [4.185, 4.185, 4.185], "face": "(100)", "cells_in_the_ending": 1, "outer_planes_before_relaxing": "MgO, MgO at 2.1 Å", "hse06_gap_eV": 6.69, "spin_orbit_coupling_included": false, "bare_ionisation_energy_eV": 6.3, "bare_electron_affinity_eV": -0.39}, "film": {"formula": "SnO2", "space_group": "P4_2/mnm", "lattice_lengths_A": [4.752, 4.752, 3.205], "face": "(110)", "cells_in_the_ending": 1, "outer_planes_before_relaxing": "O, Sn₂O₂ at 1.3 Å, O at 2.6 Å", "hse06_gap_eV": 2.85, "spin_orbit_coupling_included": true, "bare_ionisation_energy_eV": 8.99, "bare_electron_affinity_eV": 6.13}, "fit": "2 cells of SnO₂(110) on 5 of MgO(100), with [1-10] along [01-3], in 43.8 Å² and 162 atoms; the film is strained by +3.2% and −1.5% in the plane and −0.9% along its normal", "values": {"valence_offset_eV": -0.87, "conduction_offset_eV": -4.71, "work_of_separation_J_per_m2": 1.23, "shortest_distance_across_A": 1.96, "interface_dipole_eV": 1.82, "alignment": "staggered (type II), with the lower conduction edge in SnO₂ and the higher valence edge in MgO"}, "standard_errors": {}, "definitions": {"valence_offset_eV": "The film's valence edge less the substrate's.", "conduction_offset_eV": "The film's conduction edge less the substrate's.", "work_of_separation_J_per_m2": "The energy to part the interface into two relaxed slabs, with the film still strained.", "shortest_distance_across_A": "The shortest distance between an atom of the substrate and one of the film.", "interface_dipole_eV": "How far joining raises the film's levels against the substrate's, from where a common vacuum level puts them."}, "search": ["the learned potential PET-MAD, with D3's dispersion, relaxed 32 placings, and has a work of separation of 1.46 J/m² for this one", "MgO ends, before relaxing and in one cell of its face, in MgO, MgO at 2.1 Å", "SnO₂ ends, before relaxing and in one cell of its face, in O, Sn₂O₂ at 1.3 Å, O at 2.6 Å"], "other_endings": [], "bonding": "shortest distance across 1.96 Å (O–Mg, the film's atom first); contacts within 1.17 times their covalent radii and 0.7 Å of both atoms' shortest: O–Mg 6.9 per nm² at 1.96–2.25 Å, Sn–O 2.3 per nm² at 2.10 Å", "structure": {"cell_A": [[2.959, 5.918, 0.0], [-5.918, 2.959, 0.0], [0.0, 0.0, 51.2]], "symbols": "Mg O Mg O Mg O Mg O Mg O Mg O Mg O Mg O Mg O Mg O Mg O Mg O Mg O Mg O Mg O Mg O Mg O Mg O Mg O Mg O Mg O Mg O Mg O Mg O Mg O Mg O Mg O Mg O Mg O Mg O Mg O Mg O Mg O Mg O Mg O Mg O Mg O Mg O Mg O Mg O Mg O Mg O Mg O Mg O Mg O O Sn Sn O O O O Sn Sn O O O O Sn Sn O O O O Sn Sn O O O O Sn Sn O O O O Sn Sn O O O O Sn Sn O O O O Sn Sn O O O O Sn Sn O O O O Sn Sn O O O O Sn Sn O O O O Sn Sn O O O", "substrate_atoms": 90, "positions_from_the_learned_potential_A": [[-2.96, 2.96, 6.68], [-1.48, 4.44, 6.67], [-1.48, 4.44, 8.77], [-2.96, 2.96, 8.79], [-0.0, 5.92, 10.87], [-1.48, 4.44, 10.88], [-1.48, 4.44, 12.97], [-2.96, 5.92, 12.97], [-2.96, 2.96, 15.06], [-1.48, 4.44, 15.06], [-1.48, 4.44, 17.15], [-0.0, 2.96, 17.15], [-2.95, 2.95, 19.27], [-1.48, 4.44, 19.22], [-1.49, 4.45, 21.41], [-2.97, 2.99, 21.34], [-2.94, 2.9, 23.52], [-1.56, 4.41, 23.44], [-2.96, 5.92, 6.68], [-1.48, 7.4, 6.67], [-1.48, 7.4, 8.77], [-2.96, 5.92, 8.79], [-2.96, 2.96, 10.87], [-1.48, 7.4, 10.88], [-1.48, 7.4, 12.97], [-2.96, 8.88, 12.97], [-2.96, 5.92, 15.06], [-1.48, 7.4, 15.06], [-1.48, 7.4, 17.15], [-0.0, 5.92, 17.15], [-2.95, 5.92, 19.26], [-1.48, 7.4, 19.22], [-1.49, 7.4, 21.36], [-2.99, 5.89, 21.33], [-2.92, 6.03, 23.67], [-1.42, 7.43, 23.31], [2.96, 5.92, 6.68], [-4.44, 4.44, 6.67], [-4.44, 4.44, 8.77], [2.96, 5.92, 8.79], [-2.96, 5.92, 10.87], [-4.44, 4.44, 10.88], [-4.44, 4.44, 12.97], [0.0, 2.96, 12.97], [0.0, 0.0, 15.06], [-4.44, 4.44, 15.06], [-4.44, 4.44, 17.15], [-2.96, 2.96, 17.15], [2.95, 5.92, 19.26], [-4.44, 4.44, 19.2], [-4.44, 4.44, 21.24], [-5.89, 2.99, 21.33], [-3.0, 8.77, 23.67], [-4.43, 4.44, 24.24], [-0.0, 2.96, 6.68], [1.48, 4.44, 6.67], [1.48, 4.44, 8.77], [-0.0, 2.96, 8.79], [2.96, 5.92, 10.87], [1.48, 4.44, 10.88], [1.48, 4.44, 12.97], [0.0, 5.92, 12.97], [0.0, 2.96, 15.06], [1.48, 4.44, 15.06], [1.48, 4.44, 17.15], [-2.96, 5.92, 17.15], [-0.01, 2.97, 19.27], [1.48, 4.44, 19.22], [1.49, 4.44, 21.36], [0.02, 2.93, 21.34], [-0.01, 3.01, 23.52], [1.43, 4.4, 23.31], [-0.0, 5.92, 6.68], [-1.48, 1.48, 6.67], [-1.48, 1.48, 8.77], [-0.0, 5.92, 8.79], [-0.0, 2.96, 10.87], [-1.48, 1.48, 10.88], [-1.48, 1.48, 12.97], [-2.96, 2.96, 12.97], [0.0, 5.92, 15.06], [-1.48, 1.48, 15.06], [-1.48, 1.48, 17.15], [2.96, 5.92, 17.15], [0.0, 5.92, 19.28], [-1.48, 1.48, 19.23], [-1.46, 1.47, 21.41], [0.0, 5.92, 21.31], [0.0, 5.92, 23.48], [-1.4, 1.51, 23.44], [-4.44, 4.44, 44.53], [-2.96, 7.4, 43.12], [-2.96, 3.7, 43.4], [-2.02, 5.57, 43.38], [-0.93, 7.75, 43.38], [-4.44, 4.45, 41.95], [-2.96, 7.4, 41.14], [-4.44, 4.45, 39.92], [-1.48, 6.67, 39.83], [-3.53, 2.56, 39.87], [-2.38, 4.86, 39.88], [-2.96, 7.41, 38.6], [-4.43, 4.45, 37.85], [-2.95, 7.41, 36.56], [-2.95, 3.71, 36.56], [-2.04, 5.52, 36.56], [-0.9, 7.81, 36.56], [-4.43, 4.45, 35.27], [-2.95, 7.41, 34.52], [-4.43, 4.45, 33.23], [-1.47, 6.67, 33.23], [-3.52, 2.57, 33.23], [-2.38, 4.86, 33.23], [-2.96, 7.41, 31.94], [-4.43, 4.45, 31.19], [-2.96, 7.4, 29.92], [-2.97, 3.72, 29.93], [-2.05, 5.52, 29.89], [-0.9, 7.82, 29.87], [-4.44, 4.44, 28.51], [-2.96, 7.4, 27.89], [-4.44, 4.44, 26.4], [-1.46, 6.67, 26.6], [-3.44, 2.57, 26.28], [-2.37, 4.82, 26.47], [-2.96, 7.4, 25.37], [-1.48, 2.96, 44.53], [0.0, 5.92, 43.12], [-0.0, 2.23, 43.4], [0.93, 4.09, 43.38], [2.03, 6.27, 43.38], [-1.48, 2.97, 41.95], [0.0, 5.93, 41.14], [-1.48, 2.97, 39.92], [1.48, 5.19, 39.83], [-0.57, 1.08, 39.87], [0.58, 3.38, 39.88], [0.0, 5.93, 38.6], [-1.47, 2.97, 37.85], [0.01, 5.93, 36.56], [0.01, 2.23, 36.56], [0.92, 4.04, 36.56], [2.05, 6.34, 36.56], [-1.48, 2.97, 35.27], [0.0, 5.93, 34.52], [-1.47, 2.97, 33.23], [1.48, 5.19, 33.23], [-0.56, 1.09, 33.23], [0.57, 3.38, 33.23], [0.0, 5.93, 31.94], [-1.47, 2.97, 31.19], [0.0, 5.92, 29.94], [0.02, 2.21, 29.93], [0.91, 4.03, 29.88], [2.06, 6.33, 29.89], [-1.48, 2.97, 28.66], [0.0, 5.92, 27.92], [-1.48, 2.96, 26.71], [1.46, 5.17, 26.6], [-0.58, 1.1, 26.47], [0.49, 3.35, 26.28], [0.0, 5.92, 25.42]], "relaxed_positions_A": [[-2.96, 2.96, 6.68], [-1.48, 4.44, 6.67], [-1.48, 4.44, 8.77], [-2.96, 2.96, 8.79], [-0.0, 5.92, 10.87], [-1.48, 4.44, 10.88], [-1.48, 4.44, 12.97], [-2.96, 5.92, 12.97], [-2.96, 2.96, 15.06], [-1.48, 4.44, 15.06], [-1.48, 4.44, 17.15], [0.0, 2.96, 17.15], [-2.95, 2.95, 19.25], [-1.48, 4.44, 19.26], [-1.49, 4.45, 21.39], [-2.98, 2.99, 21.37], [-2.93, 2.9, 23.49], [-1.56, 4.41, 23.48], [-2.96, 5.92, 6.68], [-1.48, 7.4, 6.67], [-1.48, 7.4, 8.77], [-2.96, 5.92, 8.79], [-2.96, 2.96, 10.87], [-1.48, 7.4, 10.88], [-1.48, 7.4, 12.97], [-2.96, 8.88, 12.97], [-2.96, 5.92, 15.06], [-1.48, 7.4, 15.06], [-1.48, 7.4, 17.15], [0.0, 5.92, 17.15], [-2.95, 5.92, 19.25], [-1.48, 7.4, 19.26], [-1.48, 7.4, 21.36], [-2.99, 5.89, 21.38], [-2.92, 6.03, 23.63], [-1.42, 7.43, 23.35], [2.96, 5.92, 6.68], [-4.44, 4.44, 6.67], [-4.44, 4.44, 8.77], [2.96, 5.92, 8.79], [-2.96, 5.92, 10.87], [-4.44, 4.44, 10.88], [-4.44, 4.44, 12.97], [0.0, 2.96, 12.97], [0.0, 0.0, 15.06], [-4.44, 4.44, 15.06], [-4.44, 4.44, 17.15], [-2.96, 2.96, 17.15], [2.95, 5.92, 19.25], [-4.44, 4.44, 19.22], [-4.44, 4.44, 21.22], [-5.88, 2.99, 21.38], [-2.99, 8.77, 23.63], [-4.44, 4.44, 24.31], [-0.0, 2.96, 6.68], [1.48, 4.44, 6.67], [1.48, 4.44, 8.77], [-0.0, 2.96, 8.79], [2.96, 5.92, 10.87], [1.48, 4.44, 10.88], [1.48, 4.44, 12.97], [0.0, 5.92, 12.97], [0.0, 2.96, 15.06], [1.48, 4.44, 15.06], [1.48, 4.44, 17.15], [-2.96, 5.92, 17.15], [-0.01, 2.97, 19.25], [1.48, 4.44, 19.26], [1.48, 4.44, 21.36], [0.02, 2.92, 21.37], [-0.02, 3.02, 23.49], [1.42, 4.4, 23.35], [-0.0, 5.92, 6.68], [-1.48, 1.48, 6.67], [-1.48, 1.48, 8.77], [-0.0, 5.92, 8.79], [-0.0, 2.96, 10.87], [-1.48, 1.48, 10.88], [-1.48, 1.48, 12.97], [-2.96, 2.96, 12.97], [0.0, 5.92, 15.06], [-1.48, 1.48, 15.06], [-1.48, 1.48, 17.15], [2.96, 5.92, 17.15], [0.0, 5.92, 19.27], [-1.48, 1.48, 19.26], [-1.46, 1.47, 21.39], [0.0, 5.92, 21.34], [0.0, 5.92, 23.49], [-1.4, 1.51, 23.48], [-4.44, 4.44, 44.56], [-2.96, 7.4, 43.14], [-2.96, 3.7, 43.43], [-2.03, 5.57, 43.4], [-0.93, 7.75, 43.4], [-4.44, 4.44, 41.98], [-2.96, 7.4, 41.16], [-4.44, 4.44, 39.95], [-1.48, 6.66, 39.86], [-3.53, 2.55, 39.9], [-2.38, 4.85, 39.9], [-2.96, 7.4, 38.62], [-4.44, 4.44, 37.87], [-2.96, 7.4, 36.58], [-2.96, 3.71, 36.58], [-2.04, 5.52, 36.58], [-0.91, 7.81, 36.58], [-4.44, 4.44, 35.3], [-2.96, 7.4, 34.54], [-4.43, 4.45, 33.25], [-1.48, 6.67, 33.25], [-3.52, 2.56, 33.25], [-2.39, 4.85, 33.25], [-2.96, 7.4, 31.97], [-4.44, 4.44, 31.21], [-2.96, 7.4, 29.94], [-2.98, 3.72, 29.93], [-2.05, 5.52, 29.95], [-0.91, 7.82, 29.94], [-4.44, 4.44, 28.55], [-2.96, 7.4, 27.93], [-4.44, 4.44, 26.41], [-1.46, 6.67, 26.6], [-3.46, 2.57, 26.4], [-2.38, 4.82, 26.54], [-2.96, 7.4, 25.41], [-1.48, 2.96, 44.56], [-0.0, 5.92, 43.14], [-0.0, 2.22, 43.43], [0.93, 4.09, 43.4], [2.02, 6.27, 43.4], [-1.48, 2.96, 41.98], [0.0, 5.92, 41.16], [-1.48, 2.96, 39.95], [1.48, 5.18, 39.86], [-0.57, 1.07, 39.9], [0.58, 3.37, 39.9], [0.0, 5.92, 38.62], [-1.48, 2.97, 37.87], [0.0, 5.92, 36.58], [0.0, 2.23, 36.58], [0.91, 4.04, 36.58], [2.05, 6.33, 36.58], [-1.48, 2.96, 35.3], [0.0, 5.92, 34.54], [-1.48, 2.97, 33.25], [1.48, 5.19, 33.25], [-0.56, 1.08, 33.25], [0.57, 3.37, 33.25], [0.0, 5.92, 31.97], [-1.48, 2.97, 31.21], [0.0, 5.92, 29.95], [0.02, 2.21, 29.93], [0.91, 4.03, 29.94], [2.06, 6.33, 29.95], [-1.48, 2.96, 28.68], [0.0, 5.92, 27.95], [-1.48, 2.97, 26.71], [1.46, 5.18, 26.61], [-0.58, 1.11, 26.54], [0.5, 3.35, 26.4], [0.0, 5.92, 25.44]], "largest_force_eV_per_A": 0.022}, "run_times": ["structure search with the learned potential PET-MAD and D3 (162 atoms): 330 s on 16 vCPUs (AMD EPYC).", "r²SCAN+rVV10 potentials and edges of a bulk crystal in our DFT code, 2 runs (2 to 6 atoms): 6 s each on 16 vCPUs (Intel Xeon).", "HSE06 band edges of a bulk crystal in our DFT code, 2 runs (2 to 6 atoms): 4 to 5 s each on 16 vCPUs (AMD EPYC).", "r²SCAN+rVV10 relaxation of a slab in our DFT code, 3 runs (72 to 162 atoms): 67 to 735 s each on 16 vCPUs (AMD EPYC).", "r²SCAN+rVV10 single point of a slab in our DFT code, 3 runs (72 to 162 atoms): 34 to 206 s each on 16 vCPUs (AMD EPYC, Intel Xeon)."]}